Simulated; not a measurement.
{"title": "Ordered monolayers of R–Si(OH)₃ (R = butyl) on α-quartz SiO₂(0001) with 9.7 geminal silanols per nm²", "method": "Plane-wave PAW DFT in VASP 6.6.1, at 0 K with no vibrations. rev-vdW-DF2 relaxed the structures, and r²SCAN+rVV10, optB88-vdW and BEEF-vdW are single points on those. The three vdW-DFs use VASP's recommended PAW datasets at 500 eV, and r²SCAN+rVV10 harder ones at 600 eV. The single points have real-space projectors, a dipole correction and on a metal a finer mesh of k-points than the relaxations. Smearing is Gaussian, of 0.15 eV on a metal and otherwise 0.03, and energies are extrapolated to none. At each density, rigid molecules with extended chains were packed from random starts, the learned potential PET-MAD-S with D3 relaxed and varied the best of those, and DFT relaxed the lowest few. The free molecule is the lowest of up to four conformers, with its chain extended.", "known_errors": "This kind of calculation missed our marks against measured monolayers, each of which was compared at its measured density, or else at the one with the lowest energy per molecule. For 33 layers the change of work function was off by 0.5 to 0.6 eV (69 to 87%, by the functional), mostly too negative, which is about as poor as guessing one value. Only 8 of those were measured from a clean face, and there rev-vdW-DF2 was off by 0.4 eV (56%). The tilts of 22 were off by 23° (109%), mostly too large. The thicknesses of 13 were off by 18%, and the densities of 18 by 19%, both mostly too small. The energies are unchecked. A second, harder search of 55 random layers found a packing over 0.1 eV lower for 3 of them, by up to 0.3 eV (16%). It moved their changes of work function, which depend strongly on the packing, by about 0.14 eV (12%) on average, and by up to 1.6 eV. Finer k-points moved 16 layers' energies by at most 0.02 eV (0.3% on average). The layer is a perfect crystal with at most three molecules in its cell, on a flat face. So small a cell can space the heads unevenly, which overstates a layer's crowding. A real layer has disordered chains, domains and pinholes, and may rebuild the face, as thiolates do on Cu, Ag and Au by binding adatoms. The search started from the stated form of the head, with acidic protons free to move, so another form may be lower. No barrier to forming the layer, or to its falling apart, was calculated. The energies leave out the entropy that a gas loses on binding, and any solvent, so they don't by themselves say which density forms. Its silanols aren't condensed with each other, as a real silane layer's partly are.", "face": {"name": "α-quartz SiO₂(0001) with 9.7 geminal silanols per nm²", "made": "The slab was cut from the bulk crystal, with five planes of Si. Its lowest layers are held at the bulk's places, and their cut bonds are capped with OH. Its top was annealed with the learned potential PET-MAD-S 1.6, and r²SCAN+rVV10 then chose among several forms. It keeps the lattice constants of r²SCAN+rVV10, and was relaxed again in each layer's own cell."}, "molecule": {"formula": "C₄H₁₂O₃Si", "smiles": "O[Si](O)(O)CCCC", "R": "butyl"}, "equation": "O–H* + R–Si(OH)₃ → O–Si(OH)₂R* + H₂O", "notation": "* marks what is on the face, and a negative energy is downhill from the clean face and the gas. A tilt is from the face's normal, and the thickness runs from the clean face's highest atom to each molecule's highest, both other than H, and is averaged over the cell's molecules. The change of work function is that of the vacuum level over the face, against that under the slab. It leaves out band bending.", "layers": [{"molecules_per_nm²": 4.87, "area_per_molecule_Å²": 20.5, "molecules_in_the_cell": 1, "k_points": "4×4", "energy_of_the_equation_per_molecule_eV": {"rev-vdW-DF2": -0.72, "r²SCAN+rVV10": -0.81, "optB88-vdW": -0.97, "BEEF-vdW": -0.42}, "energy_per_area_in_rev-vdW-DF2_eV_per_nm²": -3.5, "change_of_work_function_eV": {"rev-vdW-DF2": -1.43, "r²SCAN+rVV10": -1.42, "optB88-vdW": -1.43, "BEEF-vdW": -1.42}, "tilt_of_each_tail_degrees": [13], "thickness_Å": 7.0, "gauche_bonds_within_the_cell's_tails": 0, "each_molecule's_bonds_to_the_face_Å": ["Si–O 1.64"], "packings_relaxed_with_the_potential": 80, "DFT's_other_packings_above_it_eV_per_molecule": [0.04, 0.08], "notes_on_the_results": {"doubts": ["One of the face's O has moved by 0.9 Å under the layer, and the values include that change of the face."]}}, {"molecules_per_nm²": 3.25, "area_per_molecule_Å²": 30.8, "molecules_in_the_cell": 2, "k_points": "2×2", "energy_of_the_equation_per_molecule_eV": {"rev-vdW-DF2": -0.68, "r²SCAN+rVV10": -0.73, "optB88-vdW": -0.9, "BEEF-vdW": -0.44}, "energy_per_area_in_rev-vdW-DF2_eV_per_nm²": -2.2, "change_of_work_function_eV": {"rev-vdW-DF2": -0.31, "r²SCAN+rVV10": -0.3, "optB88-vdW": -0.31, "BEEF-vdW": -0.31}, "tilt_of_each_tail_degrees": [41, 41], "thickness_Å": 5.8, "gauche_bonds_within_the_cell's_tails": 0, "each_molecule's_bonds_to_the_face_Å": ["Si–O 1.68", "Si–O 1.65"], "packings_relaxed_with_the_potential": 80, "DFT's_other_packings_above_it_eV_per_molecule": [0.05, 0.05], "notes_on_the_results": {"doubts": ["One of the face's O has moved by 0.9 Å under the layer, and the values include that change of the face."]}}], "between_the_densities": {"molecules_per_nm²_with_the_lowest_energy_per_molecule": {"rev-vdW-DF2": 4.87, "r²SCAN+rVV10": 4.87, "optB88-vdW": 4.87, "BEEF-vdW": 3.25}, "one_density_is_within_0.05_eV_of_the_lowest_in_every_method": true, "energy_of_each_added_molecule_eV": {"from 3.25 to 4.87 per nm²": {"rev-vdW-DF2": -0.8, "r²SCAN+rVV10": -1.0, "optB88-vdW": -1.1, "BEEF-vdW": -0.4}}, "note": "An added molecule's energy is a small difference between two layers, which magnifies their errors several times."}, "structure_of_one_layer": {"molecules_per_nm²": 4.87, "cell_Å": [[-0.92, 4.78, 0.0], [-4.599, 1.593, 0.0], [0.0, 0.0, 36.0]], "atoms_Å": ["Si -0.49 2.56 2.10 held", "O -4.12 5.29 2.70 held", "O -0.87 1.54 3.29 held", "Si -2.13 0.74 3.89 held", "O -2.54 4.10 4.50", "O -2.85 1.57 5.10", "Si -2.89 3.07 5.71", "O -4.36 3.38 6.33", "O -1.82 3.25 6.92", "Si -5.11 4.13 7.56", "O -4.21 5.30 8.26", "O -0.85 1.42 8.70", "Si -2.06 0.57 9.34", "O -4.30 3.22 1.00 held", "H -4.60 2.30 1.01 held", "O -1.66 3.46 1.44 held", "H -2.56 3.19 1.19 held", "O -2.50 1.21 10.77", "O -2.49 3.81 9.69", "H -3.20 3.37 10.23", "Si -3.54 1.43 12.03", "O -4.08 2.95 11.68", "O -4.75 0.31 11.97", "C -2.71 1.23 13.67", "C -3.63 1.48 14.88", "C -2.93 1.29 16.22", "C -3.83 1.56 17.42", "H -4.87 3.48 11.93", "H -5.27 0.38 11.12", "H -2.30 0.20 13.71", "H -1.84 1.91 13.72", "H -4.04 2.51 14.83", "H -4.51 0.81 14.83", "H -2.04 1.95 16.25", "H -2.53 0.26 16.27", "H -3.29 1.42 18.37", "H -4.22 2.59 17.40", "H -4.70 0.87 17.42"]}, "run_times": ["rev-vdW-DF2 relaxation of a molecule in VASP, with the learned potential PET-MAD-S choosing the steps, 2 runs (20 atoms): 282 to 337 s each on 32 vCPUs (AMD EPYC).", "single points of a molecule in VASP, in rev-vdW-DF2, optB88-vdW, BEEF-vdW (20 atoms): 287 s on 32 vCPUs (AMD EPYC).", "single points of a molecule in VASP, in r²SCAN+rVV10 (20 atoms): 212 s on 32 vCPUs (Intel Xeon).", "rev-vdW-DF2 relaxation of a molecule in VASP, with the learned potential PET-MAD-S choosing the steps (3 atoms): 206 s on 8 vCPUs (AMD EPYC).", "single points of a molecule in VASP, in rev-vdW-DF2, optB88-vdW, BEEF-vdW (3 atoms): 410 s on 8 vCPUs (AMD EPYC).", "single points of a molecule in VASP, in r²SCAN+rVV10 (3 atoms): 295 s on 8 vCPUs (AMD EPYC).", "search over packings with the learned potential PET-MAD-S and D3 (38 atoms): 267 s on 16 vCPUs (AMD EPYC).", "rev-vdW-DF2 relaxation in VASP, with the learned potential PET-MAD-S choosing the steps, 5 runs (21 to 38 atoms): 528 to 757 s each on 16 vCPUs (AMD EPYC).", "single points in VASP, in rev-vdW-DF2, optB88-vdW, BEEF-vdW, 2 runs (21 to 38 atoms): 408 to 447 s each on 16 vCPUs (AMD EPYC, Intel Xeon).", "single points in VASP, in r²SCAN+rVV10, 4 runs (21 to 97 atoms): 275 to 698 s each on 32 vCPUs (AMD EPYC).", "single points in VASP, in rev-vdW-DF2, with spin (38 atoms): 376 s on 16 vCPUs (AMD EPYC).", "search over packings with the learned potential PET-MAD-S and D3 (97 atoms): 665 s on 32 vCPUs (Intel Xeon).", "rev-vdW-DF2 relaxation in VASP, with the learned potential PET-MAD-S choosing the steps, 6 runs (63 to 97 atoms): 530 to 2,073 s each on 32 vCPUs (AMD EPYC, Intel Xeon).", "single points in VASP, in rev-vdW-DF2, optB88-vdW, BEEF-vdW, 2 runs (63 to 97 atoms): 442 to 444 s each on 32 vCPUs (AMD EPYC, Intel Xeon).", "single points in VASP, in rev-vdW-DF2, with spin (97 atoms): 407 s on 32 vCPUs (AMD EPYC)."]}